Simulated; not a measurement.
{"material": "I-42d AgInTe₂(001) on F-43m SiGe(110)", "family": "junctions of semiconductors and insulators", "design": {"substrate": "SiGe", "film": "AgInTe2", "fit": 1}, "method": "One abrupt interface between two stoichiometric slabs in vacuum, at 0 K, with the film strained to the substrate. Indices are on the axes of each space group's standard setting. Each crystal was relaxed beforehand in r²SCAN+rVV10 in VASP. The learned potential PET-MAD ranked its faces and endings, and with D3 chose the arrangement, and but for magnetic metals and some other magnets set the film's thinning and inner displacements and each slab's far face, which DFT holds as they are. r²SCAN+rVV10 in our DFT code (PAW, 480 eV, dipole correction) relaxed up to 6 Å on each side of the interface, and the same atoms of each slab alone, for up to three pairs of endings. The values are those of the pair with the highest work of separation less the cost of its two cuts, which is the potential's less what the bare slabs gain in DFT. Band edges are those of the unstrained bulk crystals in HSE06, plus any spin–orbit shift from r²SCAN in VASP, lined up by the atoms' potentials in each slab's middle, and followed to the interface along any field there.", "check_against_measurements": {"summary": "The valence offsets were compared with published measurements on 103 pairs, whatever face was measured, and the conduction offsets on 40, many of them derived from measured gaps. They were 0.91 and 0.93 eV off (root mean square). Half of the valence offsets were within 0.38 eV, but 19 missed by over 1 eV, and the worst by 3.9 eV. Sorted afterwards, those with a face that is said to be made neutral by a partly filled plane, or with a warning of a field, did no better than predicting no change, and those with a gap of over 6 eV were about 1.2 eV off. The work and the dipole are unchecked. About a fifth of the library was added after this comparison: most of its magnets, ordered alloys and semimetals, every crystal of over 24 atoms, and those with Pr, Nd or a noble gas.", "properties": {"valence offset": {"bar": "missed, with a mean error in a change of 0.92 eV, against a bar of 0.35 and 1.76 for predicting no change", "least_change_taken_as_resolved": "0.95 eV"}, "conduction offset": {"bar": "missed, with a mean error in a change of 0.70 eV, against a bar of 0.35 and 1.42 for predicting no change", "least_change_taken_as_resolved": "0.95 eV"}}}, "known_limit": "Our DFT code often warns that a k-mesh, which is shifted off Γ, lacks the crystal's symmetry. For 107 bulk crystals with that warning, the HSE06 gaps were within 0.1 eV of VASP's. Its effect on the slabs is untested.", "warnings": ["Nothing tests how far the two crystals would react in time, or whether this interface could be grown. Other faces, endings or oxygen contents can give very different values."], "caution": "Some of these results are doubtful; see the notes after them.", "substrate": {"formula": "SiGe", "space_group": "F-43m", "lattice_lengths_A": [5.53, 5.53, 5.53], "face": "(110)", "cells_in_the_ending": 1, "outer_planes_before_relaxing": "SiGe, SiGe at 2.0 Å", "on_the_relaxed_bare_face": "each element's outermost atom lies at a depth of 0.0 Å for Ge and 0.8 Å for Si", "hse06_gap_eV": 1.01, "r2scan_rvv10_gap_without_spin_orbit_coupling_eV": 0.72, "spin_orbit_coupling_included": true, "bare_ionisation_energy_eV": 5.16, "bare_electron_affinity_eV": 4.15}, "film": {"formula": "AgInTe2", "space_group": "I-42d", "lattice_lengths_A": [6.496, 6.496, 12.691], "face": "(001)", "cells_in_the_ending": 1, "outer_planes_before_relaxing": "Te, AgIn at 1.6 Å (the cut goes through a plane of Te₂, and leaves it partly filled, with Te)", "on_the_relaxed_bare_face": "each element's outermost atom lies at a depth of 0.0 Å for Te, 1.8 Å for Ag and 2.1 Å for In", "note": "The lattice lengths are the unstrained crystal's, and the bare levels the strained film's.", "hse06_gap_eV": 0.8, "r2scan_rvv10_gap_without_spin_orbit_coupling_eV": 0.55, "spin_orbit_coupling_included": true, "bare_ionisation_energy_eV": 5.75, "bare_electron_affinity_eV": 4.96}, "fit": "3 cells of AgInTe₂(001) on 6 of SiGe(110), with [010] along [1-1-2], in 129.8 Å² and 240 atoms; the film is strained by +4.3% and −1.7% in the plane and −1.8% along its normal", "values": {"valence_offset_eV": -0.14, "conduction_offset_eV": -0.36, "work_of_separation_J_per_m2": 1.31, "shortest_distance_across_A": 2.42, "interface_dipole_eV": 0.45, "alignment": "between types I and II, as the two valence edges are nearly level"}, "standard_errors": {}, "definitions": {"valence_offset_eV": "The film's valence edge less the substrate's.", "conduction_offset_eV": "The film's conduction edge less the substrate's.", "work_of_separation_J_per_m2": "The energy to part the interface into two relaxed slabs, with the film still strained.", "shortest_distance_across_A": "The shortest distance between an atom of the substrate and one of the film.", "interface_dipole_eV": "How far joining raises the film's levels against the substrate's, from where a common vacuum level puts them."}, "search": ["the learned potential PET-MAD, with D3's dispersion, relaxed 32 placings, and has a work of separation of 1.25 J/m² for this one", "SiGe ends, before relaxing and in one cell of its face, in SiGe, SiGe at 2.0 Å", "AgInTe₂ ends, before relaxing and in one cell of its face, in Te, AgIn at 1.6 Å (the cut goes through a plane of Te₂, and leaves it partly filled, with Te)", "the far face of SiGe, away from the interface, is capped with hydrogen, which the count of atoms includes"], "other_endings": [], "bonding": "shortest distance across 2.42 Å (Ag–Si, the film's atom first); contacts within 1.17 times their covalent radii and 0.7 Å of both atoms' shortest: Ag–Si 2.3 per nm² at 2.42–2.69 Å, In–Si 0.8 per nm² at 2.56 Å, Te–Si 2.3 per nm² at 2.61–2.66 Å, In–Ge 1.5 per nm² at 2.62–2.64 Å, Ag–Ge 0.8 per nm² at 2.68 Å, Te–Ge 2.3 per nm² at 2.84–2.86 Å", "structure": {"cell_A": [[3.911, 5.53, 0.0], [-15.643, 11.061, 0.0], [0.0, 0.0, 60.48]], "symbols": "Ge Si Ge Si Ge Si Ge Si Ge Si Ge Si Ge Si Ge Si Ge Si Ge Si Ge Si Ge Si H H Ge Si Ge Si Ge Si Ge Si Ge Si Ge Si Ge Si Ge Si Ge Si Ge Si Ge Si Ge Si H H Ge Si Ge Si Ge Si Ge Si Ge Si Ge Si Ge Si Ge Si Ge Si Ge Si Ge Si Ge Si H H Ge Si Ge Si Ge Si Ge Si Ge Si Ge Si Ge Si Ge Si Ge Si Ge Si Ge Si Ge Si H H Ge Si Ge Si Ge Si Ge Si Ge Si Ge Si Ge Si Ge Si Ge Si Ge Si Ge Si Ge Si H H Ge Si Ge Si Ge Si Ge Si Ge Si Ge Si Ge Si Ge Si Ge Si Ge Si Ge Si Ge Si H H Te Ag In Te Te Ag In Te Te Ag In Te Te Ag In Te Te Ag In Te Te Ag In Te Te Ag In Te Te Ag In Te Te Ag In Te Te Ag In Te Te Ag In Te Te Ag In Te Te Ag In Te Te Ag In Te Te Ag In Te Te Ag In Te Te Ag In Te Te Ag In Te Te Ag In Te Te Ag In Te Te Ag In Te", "substrate_atoms": 156, "positions_from_the_learned_potential_A": [[-9.77, 13.81, 8.6], [-7.81, 12.46, 8.59], [-11.72, 11.06, 10.52], [-13.68, 9.68, 10.52], [-9.77, 13.83, 12.48], [-11.73, 12.44, 12.48], [-11.73, 11.06, 14.43], [-9.78, 15.21, 14.43], [-9.78, 13.83, 16.39], [-11.73, 12.44, 16.39], [-11.73, 16.59, 18.34], [-9.78, 15.21, 18.34], [-9.78, 13.83, 20.3], [-11.73, 12.44, 20.3], [-11.73, 11.06, 22.25], [-9.78, 15.21, 22.25], [-9.78, 13.83, 24.21], [-11.73, 12.44, 24.21], [-11.72, 11.06, 26.14], [-13.7, 9.7, 26.12], [-9.81, 13.87, 28.05], [-11.72, 12.43, 28.09], [-11.66, 11.03, 30.0], [-13.59, 9.67, 30.06], [-9.77, 14.7, 7.35], [-7.81, 11.58, 7.38], [-5.86, 8.28, 8.6], [-3.9, 6.93, 8.59], [-7.81, 5.53, 10.52], [-5.86, 9.68, 10.52], [-5.86, 8.3, 12.48], [-7.82, 6.91, 12.48], [-3.91, 11.06, 14.43], [-5.87, 9.68, 14.43], [-5.87, 8.3, 16.39], [-7.82, 6.91, 16.39], [-7.82, 11.06, 18.34], [-5.87, 9.68, 18.34], [-5.87, 8.3, 20.3], [-7.82, 6.91, 20.3], [-3.91, 11.06, 22.25], [-5.87, 9.68, 22.25], [-5.87, 8.3, 24.21], [-7.82, 6.91, 24.21], [-7.79, 5.56, 26.19], [-5.82, 9.68, 26.21], [-5.85, 8.4, 28.26], [-7.8, 6.99, 28.14], [-7.86, 5.98, 30.29], [-5.88, 10.06, 30.11], [-5.86, 9.17, 7.35], [-3.9, 6.05, 7.38], [-9.77, 8.28, 8.6], [-7.81, 6.93, 8.59], [-7.81, 11.06, 10.52], [-9.77, 9.68, 10.52], [-9.77, 8.3, 12.48], [-7.82, 12.44, 12.48], [-7.82, 11.06, 14.43], [-9.78, 9.68, 14.43], [-9.78, 8.3, 16.39], [-7.82, 12.44, 16.39], [-11.73, 11.06, 18.34], [-9.78, 9.68, 18.34], [-9.78, 8.3, 20.3], [-7.82, 12.44, 20.3], [-7.82, 11.06, 22.25], [-9.78, 9.68, 22.25], [-9.78, 8.3, 24.21], [-7.82, 12.44, 24.21], [-7.79, 11.07, 26.16], [-9.76, 9.71, 26.14], [-9.74, 8.37, 28.1], [-7.82, 12.55, 28.04], [-7.99, 11.27, 30.03], [-9.74, 9.63, 30.15], [-9.77, 9.17, 7.35], [-7.81, 6.05, 7.38], [-1.95, 8.28, 8.6], [0.01, 6.93, 8.59], [-3.9, 5.53, 10.52], [-5.86, 4.15, 10.52], [-1.95, 8.3, 12.48], [-3.91, 6.91, 12.48], [-3.91, 5.53, 14.43], [-1.96, 9.68, 14.43], [-1.96, 8.3, 16.39], [-3.91, 6.91, 16.39], [-3.91, 11.06, 18.34], [-1.96, 9.68, 18.34], [-1.96, 8.3, 20.3], [-3.91, 6.91, 20.3], [-3.91, 5.53, 22.25], [-1.96, 9.68, 22.25], [-1.96, 8.3, 24.21], [-3.91, 6.91, 24.21], [-3.93, 5.56, 26.21], [-1.95, 9.67, 26.17], [-1.96, 8.3, 28.14], [-3.92, 6.89, 28.25], [-3.81, 5.44, 30.24], [-6.07, 4.3, 30.03], [-1.95, 9.17, 7.35], [0.01, 6.05, 7.38], [-13.68, 13.81, 8.6], [-11.72, 12.46, 8.59], [-15.64, 11.06, 10.52], [1.96, 4.15, 10.52], [-13.68, 13.83, 12.48], [0.0, 1.38, 12.48], [0.0, 0.0, 14.43], [1.96, 4.15, 14.43], [1.96, 2.77, 16.39], [0.0, 1.38, 16.39], [-0.0, 5.53, 18.34], [1.96, 4.15, 18.34], [1.96, 2.77, 20.3], [-0.0, 1.38, 20.3], [0.0, 0.0, 22.25], [1.96, 4.15, 22.25], [-13.69, 13.83, 24.21], [-0.0, 1.38, 24.21], [3.88, 5.48, 26.12], [1.91, 4.1, 26.21], [-13.71, 13.74, 28.17], [-0.02, 1.25, 28.09], [3.76, 5.36, 30.05], [1.93, 3.81, 30.29], [1.96, 3.64, 7.35], [-11.72, 11.58, 7.38], [-1.95, 2.75, 8.6], [0.01, 1.4, 8.59], [0.01, 5.53, 10.52], [-1.95, 4.15, 10.52], [-1.95, 2.77, 12.48], [0.0, 6.91, 12.48], [-0.0, 5.53, 14.43], [-1.96, 4.15, 14.43], [-1.96, 2.77, 16.39], [-0.0, 6.91, 16.39], [-3.91, 5.53, 18.34], [-1.96, 4.15, 18.34], [-1.96, 2.77, 20.3], [0.0, 6.91, 20.3], [-0.0, 5.53, 22.25], [-1.96, 4.15, 22.25], [-1.96, 2.77, 24.21], [0.0, 6.91, 24.21], [-0.03, 5.51, 26.19], [-1.99, 4.13, 26.17], [-1.97, 2.64, 28.06], [-0.04, 6.83, 28.22], [0.04, 5.3, 30.11], [-1.88, 3.89, 30.07], [-1.95, 3.64, 7.35], [0.01, 0.52, 7.38], [-9.52, 11.03, 53.13], [-10.75, 12.44, 51.25], [0.58, 2.12, 50.98], [-8.28, 13.97, 49.87], [-12.69, 13.05, 49.49], [-7.89, 11.85, 48.11], [-12.43, 10.61, 48.09], [-10.12, 11.09, 46.55], [-10.79, 15.75, 46.55], [0.63, 1.44, 44.97], [-10.45, 13.42, 45.01], [-12.73, 12.95, 43.44], [-8.18, 13.9, 43.43], [-12.42, 10.66, 41.87], [2.58, 4.21, 41.88], [-10.77, 15.7, 40.32], [-10.14, 11.14, 40.32], [-10.45, 13.42, 38.73], [0.63, 1.44, 38.78], [-8.16, 13.88, 37.2], [-12.74, 12.98, 37.2], [-12.46, 15.37, 35.59], [-12.43, 10.65, 35.62], [-10.1, 10.6, 34.05], [-14.46, 10.64, 33.7], [1.66, 2.4, 32.43], [-11.51, 12.35, 32.3], [-8.8, 13.4, 31.73], [-4.31, 7.34, 53.13], [-5.53, 8.75, 51.25], [-9.85, 9.5, 50.98], [-3.06, 10.29, 49.87], [-7.47, 9.36, 49.49], [-2.67, 8.17, 48.11], [-7.21, 6.92, 48.09], [-4.9, 7.41, 46.55], [-5.58, 12.06, 46.55], [-9.8, 8.81, 44.97], [-5.24, 9.74, 45.01], [-7.51, 9.27, 43.44], [-2.97, 10.21, 43.43], [-7.2, 6.98, 41.87], [-7.85, 11.58, 41.88], [-5.55, 12.02, 40.32], [-4.93, 7.45, 40.32], [-5.24, 9.73, 38.73], [-9.8, 8.82, 38.78], [-2.95, 10.19, 37.2], [-7.53, 9.29, 37.2], [-8.02, 11.62, 35.58], [-7.5, 6.92, 35.72], [-5.1, 7.14, 34.31], [-5.68, 11.71, 34.01], [-9.57, 8.15, 32.09], [-5.42, 9.18, 32.48], [-2.76, 7.99, 31.67], [0.9, 3.65, 53.13], [-0.32, 5.07, 51.25], [-4.63, 5.81, 50.98], [2.15, 6.6, 49.87], [-2.26, 5.67, 49.49], [2.54, 4.48, 48.11], [-2.0, 3.24, 48.09], [0.31, 3.72, 46.55], [-0.37, 8.38, 46.55], [-4.59, 5.12, 44.97], [-0.02, 6.05, 45.01], [-2.3, 5.58, 43.44], [2.25, 6.53, 43.43], [-1.99, 3.29, 41.87], [-2.63, 7.9, 41.88], [-0.34, 8.33, 40.32], [0.29, 3.77, 40.32], [-0.03, 6.05, 38.73], [-4.59, 5.13, 38.78], [2.26, 6.5, 37.2], [-2.32, 5.61, 37.2], [-2.64, 7.89, 35.64], [-1.77, 3.32, 35.68], [0.59, 4.18, 34.37], [-4.16, 3.0, 34.23], [-5.06, 5.03, 32.49], [0.14, 6.34, 32.54], [-1.05, 1.89, 31.67]], "relaxed_positions_A": [[-9.77, 13.81, 8.6], [-7.81, 12.46, 8.59], [-11.72, 11.06, 10.52], [-13.68, 9.68, 10.52], [-9.77, 13.83, 12.48], [-11.73, 12.44, 12.48], [-11.73, 11.06, 14.43], [-9.78, 15.21, 14.43], [-9.78, 13.83, 16.39], [-11.73, 12.44, 16.39], [-11.73, 16.59, 18.34], [-9.78, 15.21, 18.34], [-9.78, 13.83, 20.3], [-11.73, 12.44, 20.3], [-11.73, 11.06, 22.25], [-9.78, 15.21, 22.25], [-9.78, 13.83, 24.21], [-11.73, 12.44, 24.21], [-11.7, 11.05, 26.13], [-13.68, 9.71, 26.11], [-9.81, 13.88, 28.04], [-11.7, 12.42, 28.07], [-11.63, 11.02, 29.97], [-13.57, 9.69, 30.03], [-9.77, 14.7, 7.35], [-7.81, 11.58, 7.38], [-5.86, 8.28, 8.6], [-3.9, 6.93, 8.59], [-7.81, 5.53, 10.52], [-5.86, 9.68, 10.52], [-5.86, 8.3, 12.48], [-7.82, 6.91, 12.48], [-3.91, 11.06, 14.43], [-5.87, 9.68, 14.43], [-5.87, 8.3, 16.39], [-7.82, 6.91, 16.39], [-7.82, 11.06, 18.34], [-5.87, 9.68, 18.34], [-5.87, 8.3, 20.3], [-7.82, 6.91, 20.3], [-3.91, 11.06, 22.25], [-5.87, 9.68, 22.25], [-5.87, 8.3, 24.21], [-7.82, 6.91, 24.21], [-7.78, 5.57, 26.22], [-5.82, 9.69, 26.2], [-5.86, 8.4, 28.26], [-7.77, 6.93, 28.22], [-7.77, 5.92, 30.43], [-5.85, 10.08, 30.1], [-5.86, 9.17, 7.35], [-3.9, 6.05, 7.38], [-9.77, 8.28, 8.6], [-7.81, 6.93, 8.59], [-7.81, 11.06, 10.52], [-9.77, 9.68, 10.52], [-9.77, 8.3, 12.48], [-7.82, 12.44, 12.48], [-7.82, 11.06, 14.43], [-9.78, 9.68, 14.43], [-9.78, 8.3, 16.39], [-7.82, 12.44, 16.39], [-11.73, 11.06, 18.34], [-9.78, 9.68, 18.34], [-9.78, 8.3, 20.3], [-7.82, 12.44, 20.3], [-7.82, 11.06, 22.25], [-9.78, 9.68, 22.25], [-9.78, 8.3, 24.21], [-7.82, 12.44, 24.21], [-7.79, 11.07, 26.16], [-9.74, 9.68, 26.16], [-9.71, 8.35, 28.14], [-7.81, 12.57, 28.04], [-7.99, 11.26, 30.01], [-9.71, 9.61, 30.19], [-9.77, 9.17, 7.35], [-7.81, 6.05, 7.38], [-1.95, 8.28, 8.6], [0.01, 6.93, 8.59], [-3.9, 5.53, 10.52], [-5.86, 4.15, 10.52], [-1.95, 8.3, 12.48], [-3.91, 6.91, 12.48], [-3.91, 5.53, 14.43], [-1.96, 9.68, 14.43], [-1.96, 8.3, 16.39], [-3.91, 6.91, 16.39], [-3.91, 11.06, 18.34], [-1.96, 9.68, 18.34], [-1.96, 8.3, 20.3], [-3.91, 6.91, 20.3], [-3.91, 5.53, 22.25], [-1.96, 9.68, 22.25], [-1.96, 8.3, 24.21], [-3.91, 6.91, 24.21], [-3.92, 5.55, 26.19], [-1.94, 9.67, 26.17], [-1.89, 8.27, 28.12], [-3.91, 6.92, 28.18], [-3.78, 5.39, 30.11], [-6.12, 4.17, 30.05], [-1.95, 9.17, 7.35], [0.01, 6.05, 7.38], [-13.68, 13.81, 8.6], [-11.72, 12.46, 8.59], [-15.64, 11.06, 10.52], [1.96, 4.15, 10.52], [-13.68, 13.83, 12.48], [0.0, 1.38, 12.48], [0.0, 0.0, 14.43], [1.96, 4.15, 14.43], [1.96, 2.77, 16.39], [0.0, 1.38, 16.39], [0.0, 5.53, 18.34], [1.96, 4.15, 18.34], [1.96, 2.77, 20.3], [0.0, 1.38, 20.3], [0.0, 0.0, 22.25], [1.96, 4.15, 22.25], [-13.69, 13.83, 24.21], [0.0, 1.38, 24.21], [3.89, 5.48, 26.11], [1.94, 4.1, 26.21], [-13.68, 13.74, 28.18], [0.02, 1.26, 28.08], [3.79, 5.34, 30.03], [1.98, 3.79, 30.32], [1.96, 3.64, 7.35], [-11.72, 11.58, 7.38], [-1.95, 2.75, 8.6], [0.01, 1.4, 8.59], [0.01, 5.53, 10.52], [-1.95, 4.15, 10.52], [-1.95, 2.77, 12.48], [0.0, 6.91, 12.48], [0.0, 5.53, 14.43], [-1.96, 4.15, 14.43], [-1.96, 2.77, 16.39], [0.0, 6.91, 16.39], [-3.91, 5.53, 18.34], [-1.96, 4.15, 18.34], [-1.96, 2.77, 20.3], [0.0, 6.91, 20.3], [0.0, 5.53, 22.25], [-1.96, 4.15, 22.25], [-1.96, 2.77, 24.21], [0.0, 6.91, 24.21], [-0.0, 5.5, 26.17], [-1.97, 4.13, 26.17], [-1.94, 2.64, 28.04], [0.02, 6.8, 28.19], [0.1, 5.29, 30.11], [-1.81, 3.88, 30.06], [-1.95, 3.64, 7.35], [0.01, 0.52, 7.38], [-9.64, 11.1, 53.13], [-10.87, 12.51, 51.25], [0.46, 2.19, 50.98], [-8.4, 14.04, 49.87], [-12.81, 13.12, 49.49], [-8.01, 11.92, 48.11], [-12.55, 10.68, 48.09], [-10.24, 11.17, 46.55], [-10.92, 15.82, 46.55], [0.5, 1.51, 44.97], [-10.57, 13.5, 45.01], [-12.85, 13.02, 43.44], [-8.3, 13.97, 43.43], [-12.54, 10.74, 41.87], [2.46, 4.28, 41.88], [-10.89, 15.77, 40.32], [-10.26, 11.21, 40.32], [-10.58, 13.49, 38.74], [0.51, 1.51, 38.78], [-8.29, 13.95, 37.2], [-12.87, 13.05, 37.2], [-12.52, 15.49, 35.58], [-12.53, 10.73, 35.65], [-10.21, 10.73, 34.13], [-14.5, 10.69, 33.67], [1.6, 2.37, 32.39], [-11.52, 12.37, 32.22], [-8.83, 13.4, 31.71], [-4.43, 7.41, 53.13], [-5.65, 8.82, 51.25], [-9.97, 9.57, 50.98], [-3.18, 10.36, 49.87], [-7.59, 9.43, 49.49], [-2.79, 8.24, 48.11], [-7.33, 6.99, 48.09], [-5.02, 7.48, 46.55], [-5.7, 12.13, 46.55], [-9.92, 8.88, 44.97], [-5.36, 9.81, 45.01], [-7.63, 9.34, 43.44], [-3.09, 10.29, 43.43], [-7.32, 7.05, 41.87], [-7.97, 11.65, 41.88], [-5.67, 12.09, 40.32], [-5.05, 7.53, 40.32], [-5.36, 9.8, 38.74], [-9.92, 8.89, 38.78], [-3.07, 10.26, 37.2], [-7.65, 9.36, 37.2], [-8.05, 11.71, 35.58], [-7.59, 6.99, 35.71], [-5.16, 7.17, 34.34], [-5.74, 11.73, 34.0], [-9.68, 8.26, 32.19], [-5.62, 9.17, 32.49], [-2.91, 7.67, 31.6], [0.78, 3.72, 53.13], [-0.44, 5.14, 51.25], [-4.75, 5.88, 50.98], [2.03, 6.67, 49.87], [-2.38, 5.74, 49.49], [2.42, 4.55, 48.11], [-2.12, 3.31, 48.09], [0.19, 3.79, 46.55], [-0.49, 8.45, 46.55], [-4.71, 5.19, 44.97], [-0.15, 6.12, 45.01], [-2.42, 5.65, 43.44], [2.13, 6.6, 43.43], [-2.11, 3.36, 41.87], [-2.76, 7.97, 41.88], [-0.46, 8.4, 40.32], [0.17, 3.84, 40.32], [-0.15, 6.12, 38.74], [-4.71, 5.2, 38.78], [2.14, 6.57, 37.2], [-2.44, 5.68, 37.2], [-2.67, 7.97, 35.64], [-1.89, 3.4, 35.65], [0.49, 4.22, 34.39], [-4.29, 3.08, 34.12], [-5.18, 5.14, 32.37], [0.02, 6.33, 32.53], [-1.1, 1.9, 31.68]], "largest_force_eV_per_A": 0.066}, "notes_on_the_results": {"warnings": ["Alone, the slab of SiGe has states deep in its gap, as a face that isn't fully reconstructed does. Its bare levels, the dipole and the work may therefore be far from a real surface's, and so may the line-up where the crystals hardly bond.", "AgInTe₂'s bare levels, and so the dipole, are those of its partly filled plane, and may be far from a real surface's. So may the line-up, where the crystals hardly bond.", "The joined cell has rearranged, moving an atom of Te in AgInTe₂ by 2.7 Å, and another search could end elsewhere."]}, "run_times": ["structure search with the learned potential PET-MAD and D3 (240 atoms): 520 s on 16 vCPUs (AMD EPYC).", "r²SCAN+rVV10 potentials and edges of a bulk crystal in our DFT code, 2 runs (2 to 8 atoms): 3 to 6 s each on 16 vCPUs (AMD EPYC).", "HSE06 band edges of a bulk crystal in our DFT code, 2 runs (2 to 8 atoms): 4 to 16 s each on 16 vCPUs (AMD EPYC).", "r²SCAN+rVV10 relaxation of a slab in our DFT code (240 atoms): 1,265 s on 60 vCPUs (AMD EPYC).", "r²SCAN+rVV10 single point of a slab in our DFT code (240 atoms): 409 s on 60 vCPUs (AMD EPYC).", "r²SCAN+rVV10 relaxation of a slab in our DFT code, 2 runs (84 to 156 atoms): 229 to 580 s each on 16 vCPUs (AMD EPYC).", "r²SCAN+rVV10 single point of a slab in our DFT code, 2 runs (84 to 156 atoms): 153 to 178 s each on 16 vCPUs (AMD EPYC)."]}